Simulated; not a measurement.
{"formula": "Pb2Cm2O7", "space_group": "Fd-3m", "property": "Bader charges", "method": {"name": "r²SCAN, with Bader's analysis of the density", "program": "our DFT code", "known_error": "In our tests on over 100 crystals, our DFT code's and VASP's mean charges of an element differed by 0.01 e in the median, and by about 0.3 e at most, in perchlorates, where our DFT code's match a calculation with all the electrons."}, "notes": ["Sites are numbered by element in the order of the structure's list, and are given only where an element's atoms differ by 0.05 e or more.", "A Bader charge is not an oxidation state: in a salt it's usually smaller, and in an alloy it also counts how the atoms share the space.", "Our own script averages the atoms' charges, and gives any maximum of the density on a bond between two like atoms of a non-metal or metalloid to those atoms.", "The values leave out spin–orbit coupling.", "The remaining notes are on the crystal's structure and ground state.", "Nearly all the compounds of Cm from which the hull is built are copies of like elements' compounds, so a missing competing phase is likelier than usual.", "The ground state's two gaps alone don't show whether spin–orbit coupling has inverted the bands.", "With spin–orbit coupling a gap in r²SCAN is usually too narrow, unless the bands are inverted, so it needn't be nearer the real one than the gap without.", "r²SCAN can choose the wrong magnetic order, or give one to a crystal that really has none."], "structure": {"origin_choice": 2, "cell": {"a": 10.855}, "sites": [["Pb", "16c", 0, 0, 0], ["Cm", "16d", 0.5, 0.5, 0.5], ["O", "8b", 0.375, 0.375, 0.375], ["O", "48f", 0.3431, 0.125, 0.125]], "relaxed_in": "r²SCAN", "starting_structure": "a guess, made by putting other elements into another crystal's structure, with its cell estimated from like compounds, by learned potentials and a fit to DFT's volumes"}, "values": {"mean_charges_e": {"Pb": 2.13, "Cm": 2.17, "O": -1.23}, "charges_of_unlike_sites_e": {"O1": -1.37, "O2": -1.21}, "mean_basin_volumes_Å3": {"Pb": 14.3, "Cm": 17.3, "O": 13.8}}, "ground_state": {"method": "r²SCAN", "program": "our DFT code", "energy_above_hull_meV_per_atom": 0, "magnetic_order": "antiferromagnetic"}, "notes_on_the_results": {"notes": ["The remaining notes are on the crystal's structure and ground state.", "At its size, the gap in r²SCAN is typically 20 to 40% too narrow, by our tests, and can be under half the real one."]}, "run_times": {"this_property": ["Our DFT code, r²SCAN single point with Bader charges (22 atoms, 5×5×5 k-mesh, spin-polarised): 37 s on 16 vCPUs (Intel Xeon)."]}}